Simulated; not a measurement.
{"formula": "GdHS", "space_group": "P6_3/mmc", "property": "band gap", "method": {"name": "HSE06, without phonons or spin–orbit coupling", "program": "dft", "known_error": "In our tests on 150 semiconductors to which it gave 1 to 4 eV, HSE06 missed the measured gap by 0.3 eV on average, and was up to about 1 eV too narrow in ionic ones."}, "notes": ["Whether the gap is direct is judged in the zone of the magnetic cell, which is twice as large as the crystal's primitive cell and folds its bands.", "HSE06 with spin–orbit coupling isn't set up here for magnets.", "The remaining notes are on the crystal's structure and ground state.", "r²SCAN can choose the wrong magnetic order, or give one to a crystal that really has none."], "structure": {"cell": {"a": 3.815, "c": 7.461}, "sites": [["Gd", "2c", "1/3", "2/3", 0.25], ["H", "2d", "1/3", "2/3", 0.75], ["S", "2a", 0, 0, 0]], "relaxed_in": "r²SCAN", "starting_structure": "a guess, made by putting other elements into a structure that a learned potential had relaxed, and scaling its cell"}, "values": {"band_gap_eV": 2.86, "gap_type": "direct", "least_direct_gap_eV": 2.86, "band_gap_with_spin_orbit_eV": null}, "ground_state": {"method": "r²SCAN", "program": "dft", "energy_above_hull_meV_per_atom": 0, "band_gap_eV": 2.32, "magnetic_order": "antiferromagnetic"}, "run_times": {"this_property": ["HSE06 single point with band energies (12 atoms, 54 k-points, bands at 3 k-points, spin-polarised): 41 s on 16 vCPUs (Intel Xeon)."]}}